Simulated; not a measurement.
{"material": "Pnma PdSi(011) on P2₁2₁2₁ BaGeO₃(001)", "family": "metals on semiconductors and insulators", "design": {"substrate": "BaGeO3", "film": "PdSi", "fit": 1}, "method": "One abrupt interface between two stoichiometric slabs in vacuum, at 0 K, with the film strained to the substrate. Indices are on the axes of each space group's standard setting. Each crystal was relaxed beforehand in r²SCAN+rVV10 in VASP. The learned potential PET-MAD ranked its faces and endings, and with D3 chose the arrangement, and but for magnetic metals and some other magnets set the film's thinning and inner displacements and each slab's far face, which DFT holds as they are. r²SCAN+rVV10 in our DFT code (PAW, 480 eV, dipole correction) relaxed up to 6 Å on each side of the interface, and the same atoms of each slab alone, for up to three pairs of endings. The values are those of the pair with the highest work of separation less the cost of its two cuts, which is the potential's less what the bare slabs gain in DFT. Band edges are those of the unstrained bulk crystals in HSE06, plus any spin–orbit shift from r²SCAN in VASP, lined up by the atoms' potentials in each slab's middle, and followed to the interface along any field there.", "check_against_measurements": {"summary": "The barriers were compared with published measurements on 249 pairs, whatever face was measured and with a pair's two barriers related by its measured gap, and were 0.45 eV off for electrons and 0.53 for holes (root mean square), with the largest misses on wide gaps. Their differences between two substrates under one metal beat predicting none, though for electrons only narrowly without the gaps of over 5 eV, but those between two metals on one substrate didn't: they were 0.44 eV off against 0.38, though 70% of those measured at 0.2 eV or more had the right sign. The works were compared with those of 62 pairs, mostly from liquid drops on ceramics or glass and then raised by 28% (the median by which the solid metals' calculated surface energies exceed their liquids' measured surface tensions), and were 0.76 J/m² too high on average, most of all on nitrides, SiC and diamond, and their differences were worse than predicting none (1.04 against 0.54 J/m²). The dipole is unchecked. Where two metals' barriers were calculated to differ by 0.65 eV or more, the measured difference was typically a third of that, so a ranking of metals is the calculation's, and may not hold in real contacts. The 25 electron barriers that were calculated at 0.6 eV or less, with 1.5 eV or more for holes, were 0.5 eV too low on average. About a fifth of the library was added after this comparison: most of its magnets, ordered alloys and semimetals, every crystal of over 24 atoms, and those with Pr, Nd or a noble gas. Eleven electron barriers with those metals, seven of them Cr's, were then 0.77 eV off, or 0.43 without Cr on BN, which was 2.2 eV too low. Three more were stopped unfinished.", "properties": {"electron barrier": {"bar": "missed, with an error in a change of substrate of 0.63 eV, against a bar of 0.40 and 1.31 for predicting no change", "least_change_taken_as_resolved": "0.65 eV"}, "hole barrier": {"bar": "missed, with an error in a change of substrate of 0.80 eV, against a bar of 0.40 and 1.71 for predicting no change", "least_change_taken_as_resolved": "0.8 eV"}}, "failed": {"a barrier's change between two metals on one substrate": "an error of 0.44 eV, against a bar of 0.40 and 0.38 for predicting no change", "work of separation": "an error in a change of 1.04 J/m², against a bar of 0.45 and 0.54 for predicting no change"}}, "known_limit": "Against measurements of liquid metals on crystals with a gap, this method's works of separation did worse than predicting no change. They are those of ideal, clean faces, and can be many times the measured ones, above all on diamond, SiC and nitrides.", "warnings": ["Nothing tests how far the two crystals would react in time, or whether this interface could be grown. Other faces, endings or oxygen contents can give very different values."], "substrate": {"formula": "BaGeO3", "space_group": "P2_12_12_1", "lattice_lengths_A": [4.594, 5.7, 12.793], "face": "(001)", "cells_in_the_ending": 1, "outer_planes_before_relaxing": "O, Ba at 0.5 Å, GeO at 1.2 Å, O at 1.6 Å", "on_the_relaxed_bare_face": "each element's outermost atom lies at a depth of 0.0 Å for O, 0.4 Å for Ba and 1.1 Å for Ge", "hse06_gap_eV": 5.51, "r2scan_rvv10_gap_without_spin_orbit_coupling_eV": 4.32, "spin_orbit_coupling_included": true, "bare_ionisation_energy_eV": 6.62, "bare_electron_affinity_eV": 1.11}, "film": {"formula": "PdSi", "space_group": "Pnma", "lattice_lengths_A": [5.599, 3.411, 6.148], "face": "(011)", "cells_in_the_ending": 1, "outer_planes_before_relaxing": "Si₂, Pd₂ at 0.8 Å, Pd₂ at 1.1 Å, Si₂ at 1.9 Å", "on_the_relaxed_bare_face": "each element's outermost atom lies at a depth of 0.0 Å for Si and 0.8 Å for Pd", "note": "The lattice lengths are the unstrained crystal's, and the bare levels the strained film's.", "bare_work_function_eV": 4.82}, "fit": "2 cells of PdSi(011) on 3 of BaGeO₃(001), with [100] along [010], in 78.6 Å² and 154 atoms; the film is strained by +1.8% and −2.0% in the plane and +0.0% along its normal", "values": {"electron_barrier_eV": 0.67, "hole_barrier_eV": 4.84, "work_of_separation_J_per_m2": 1.24, "shortest_distance_across_A": 1.75, "interface_dipole_eV": 3.04}, "standard_errors": {}, "definitions": {"electron_barrier_eV": "The substrate's conduction edge less the Fermi level.", "hole_barrier_eV": "The Fermi level less the substrate's valence edge.", "work_of_separation_J_per_m2": "The energy to part the interface into two relaxed slabs, with the film still strained.", "shortest_distance_across_A": "The shortest distance between an atom of the substrate and one of the film.", "interface_dipole_eV": "How far joining raises the film's levels against the substrate's, from where a common vacuum level puts them."}, "search": ["the learned potential PET-MAD, with D3's dispersion, relaxed 32 placings, and has a work of separation of 1.32 J/m² for this one", "BaGeO₃ ends, before relaxing and in one cell of its face, in O, Ba at 0.5 Å, GeO at 1.2 Å, O at 1.6 Å", "PdSi ends, before relaxing and in one cell of its face, in Si₂, Pd₂ at 0.8 Å, Pd₂ at 1.1 Å, Si₂ at 1.9 Å"], "other_endings": [], "bonding": "shortest distance across 1.75 Å (Si–O, the film's atom first); contacts within 1.17 times their covalent radii and 0.7 Å of both atoms' shortest: Si–O 3.8 per nm² at 1.75–1.76 Å, Si–Ba 2.5 per nm² at 3.34–3.64 Å, Pd–Ba 10.2 per nm² at 3.41–4.01 Å", "structure": {"cell_A": [[0.0, 5.7, 0.0], [-13.781, 0.0, 0.0], [0.0, 0.0, 43.2]], "symbols": "O Ba O Ge O O Ge O Ba O O Ba O Ge O O Ge O Ba O O Ba O Ge O O Ge O Ba O O Ba O Ge O O Ge O Ba O O Ba O Ge O O Ge O Ba O O Ba O Ge O O Ge O Ba O O Ba O Ge O O Ge O Ba O O Ba O Ge O O Ge O Ba O O Ba O Ge O O Ge O Ba O Si Si Pd Pd Pd Pd Si Si Si Si Pd Pd Pd Pd Si Si Si Si Pd Pd Pd Pd Si Si Si Si Pd Pd Pd Pd Si Si Si Si Pd Pd Pd Pd Si Si Si Si Pd Pd Pd Pd Si Si Si Si Pd Pd Pd Pd Si Si Si Si Pd Pd Pd Pd Si Si", "substrate_atoms": 90, "positions_from_the_learned_potential_A": [[-8.11, 5.24, 6.89], [-5.88, 1.01, 7.29], [-8.11, 2.3, 7.82], [-8.4, 3.98, 8.0], [-5.61, 4.01, 8.34], [-7.91, 4.43, 9.7], [-6.13, 4.56, 9.97], [-5.83, 0.57, 10.06], [-8.19, 1.8, 10.78], [-5.78, 3.5, 11.28], [-8.02, 0.64, 13.15], [-5.63, 4.67, 13.63], [-7.99, 3.45, 14.28], [-7.7, 1.75, 14.43], [-5.92, 1.65, 14.75], [-8.21, 1.2, 16.07], [-5.4, 1.1, 16.39], [-5.69, 5.1, 16.54], [-7.93, 3.88, 17.19], [-5.72, 2.21, 17.67], [-8.13, 4.98, 19.63], [-5.88, 1.01, 19.9], [-8.12, 2.16, 20.74], [-8.41, 3.85, 20.89], [-5.58, 3.97, 21.12], [-7.83, 4.42, 22.51], [-6.08, 4.71, 22.65], [-5.86, 0.72, 22.66], [-8.17, 1.56, 23.6], [-5.6, 3.89, 24.11], [-3.52, 5.24, 6.89], [-1.29, 1.01, 7.29], [-3.52, 2.3, 7.82], [-3.81, 3.98, 8.0], [-1.01, 4.01, 8.34], [-3.31, 4.43, 9.7], [-1.53, 4.56, 9.97], [-1.24, 0.57, 10.06], [-3.6, 1.8, 10.78], [-1.19, 3.5, 11.28], [-3.42, 0.64, 13.15], [-1.04, 4.67, 13.63], [-3.4, 3.45, 14.28], [-3.11, 1.75, 14.43], [-1.32, 1.65, 14.75], [-3.62, 1.2, 16.07], [-0.81, 1.1, 16.39], [-1.1, 5.1, 16.54], [-3.34, 3.88, 17.19], [-1.13, 2.21, 17.67], [-3.42, 5.0, 19.57], [-1.23, 0.97, 20.0], [-3.47, 2.21, 20.76], [-3.78, 3.89, 20.82], [-0.96, 3.87, 21.45], [-3.38, 4.59, 22.44], [-1.64, 4.63, 22.9], [-1.23, 0.58, 23.03], [-3.67, 1.68, 23.61], [-1.69, 3.5, 24.27], [-12.7, 5.24, 6.89], [-10.48, 1.01, 7.29], [-12.71, 2.3, 7.82], [-13.0, 3.98, 8.0], [-10.2, 4.01, 8.34], [-12.5, 4.43, 9.7], [-10.72, 4.56, 9.97], [-10.43, 0.57, 10.06], [-12.78, 1.8, 10.78], [-10.38, 3.5, 11.28], [-12.61, 0.64, 13.15], [-10.23, 4.67, 13.63], [-12.59, 3.45, 14.28], [-12.29, 1.75, 14.43], [-10.51, 1.65, 14.75], [-12.81, 1.2, 16.07], [-10.0, 1.1, 16.39], [-10.29, 5.1, 16.54], [-12.52, 3.88, 17.19], [-10.31, 2.21, 17.67], [-12.7, 4.91, 19.78], [-10.48, 0.95, 20.0], [-12.7, 2.1, 20.85], [-12.96, 3.79, 21.05], [-10.17, 3.94, 21.31], [-12.4, 4.2, 22.74], [-10.65, 4.56, 22.92], [-10.46, 0.56, 22.94], [-12.77, 1.61, 23.84], [-9.9, 3.55, 24.17], [-1.25, 0.95, 36.31], [-4.7, 1.88, 36.31], [-3.35, 5.7, 35.56], [-6.79, 2.83, 35.56], [-6.11, 0.07, 35.27], [-2.66, 2.76, 35.28], [-1.27, 4.67, 34.67], [-4.72, 3.86, 34.67], [-2.7, 1.0, 33.5], [-6.15, 1.83, 33.5], [-4.78, 5.66, 32.73], [-1.33, 2.87, 32.73], [-7.59, 5.7, 32.43], [-4.15, 2.84, 32.42], [-2.76, 4.69, 31.63], [-6.21, 3.84, 31.63], [-4.29, 1.0, 30.58], [-0.86, 1.84, 30.6], [-6.34, 5.67, 29.78], [-2.92, 2.85, 29.75], [-2.27, 0.03, 29.5], [-5.72, 2.81, 29.46], [-4.34, 4.69, 28.71], [-0.89, 3.88, 28.84], [-5.74, 0.96, 27.5], [-2.28, 1.8, 27.53], [-0.89, 5.62, 26.99], [-4.32, 2.86, 26.93], [-3.67, 5.63, 26.58], [-7.14, 2.79, 26.67], [-5.69, 4.49, 25.74], [-2.16, 3.88, 25.89], [-8.14, 0.95, 36.31], [-11.59, 1.88, 36.31], [-10.24, 5.7, 35.56], [-13.68, 2.83, 35.56], [-13.0, 0.07, 35.27], [-9.55, 2.76, 35.28], [-8.17, 4.67, 34.67], [-11.61, 3.86, 34.67], [-9.59, 1.0, 33.5], [-13.04, 1.83, 33.5], [-11.67, 5.66, 32.73], [-8.22, 2.87, 32.73], [-0.7, 5.7, 32.43], [-11.04, 2.84, 32.42], [-9.65, 4.69, 31.63], [-13.1, 3.84, 31.63], [-11.13, 0.99, 30.59], [-7.71, 1.84, 30.57], [-13.23, 5.69, 29.86], [-9.77, 2.86, 29.77], [-9.13, 0.02, 29.44], [-12.6, 2.79, 29.54], [-11.23, 4.69, 28.77], [-7.76, 3.87, 28.71], [-12.61, 0.97, 27.64], [-9.14, 1.82, 27.52], [-7.76, 5.57, 26.67], [-11.23, 2.9, 27.07], [-10.54, 0.03, 26.71], [-0.18, 2.83, 26.86], [-12.62, 4.68, 25.96], [-9.37, 3.87, 25.8]], "relaxed_positions_A": [[-8.11, 5.24, 6.89], [-5.88, 1.01, 7.29], [-8.11, 2.3, 7.82], [-8.4, 3.98, 8.0], [-5.61, 4.01, 8.34], [-7.91, 4.43, 9.7], [-6.13, 4.56, 9.97], [-5.83, 0.57, 10.06], [-8.19, 1.8, 10.78], [-5.78, 3.5, 11.28], [-8.02, 0.64, 13.15], [-5.63, 4.67, 13.63], [-7.99, 3.45, 14.28], [-7.7, 1.75, 14.43], [-5.92, 1.65, 14.75], [-8.21, 1.2, 16.07], [-5.4, 1.1, 16.39], [-5.69, 5.1, 16.54], [-7.93, 3.88, 17.19], [-5.72, 2.21, 17.67], [-8.15, 4.98, 19.58], [-5.89, 1.03, 19.95], [-8.13, 2.19, 20.7], [-8.43, 3.87, 20.87], [-5.58, 4.01, 21.08], [-7.82, 4.46, 22.47], [-6.07, 4.73, 22.63], [-5.85, 0.73, 22.65], [-8.17, 1.55, 23.63], [-5.58, 3.86, 24.05], [-3.52, 5.24, 6.89], [-1.29, 1.01, 7.29], [-3.52, 2.3, 7.82], [-3.81, 3.98, 8.0], [-1.01, 4.01, 8.34], [-3.31, 4.43, 9.7], [-1.53, 4.56, 9.97], [-1.24, 0.57, 10.06], [-3.6, 1.8, 10.78], [-1.19, 3.5, 11.28], [-3.42, 0.64, 13.15], [-1.04, 4.67, 13.63], [-3.4, 3.45, 14.28], [-3.11, 1.75, 14.43], [-1.32, 1.65, 14.75], [-3.62, 1.2, 16.07], [-0.81, 1.1, 16.39], [-1.1, 5.1, 16.54], [-3.34, 3.88, 17.19], [-1.13, 2.21, 17.67], [-3.44, 5.01, 19.52], [-1.25, 0.98, 20.06], [-3.49, 2.22, 20.69], [-3.79, 3.91, 20.79], [-0.97, 3.87, 21.4], [-3.36, 4.61, 22.39], [-1.63, 4.63, 22.87], [-1.22, 0.58, 22.95], [-3.67, 1.66, 23.67], [-1.69, 3.49, 24.22], [-12.7, 5.24, 6.89], [-10.48, 1.01, 7.29], [-12.71, 2.3, 7.82], [-13.0, 3.98, 8.0], [-10.2, 4.01, 8.34], [-12.5, 4.43, 9.7], [-10.72, 4.56, 9.97], [-10.43, 0.57, 10.06], [-12.78, 1.8, 10.78], [-10.38, 3.5, 11.28], [-12.61, 0.64, 13.15], [-10.23, 4.67, 13.63], [-12.59, 3.45, 14.28], [-12.29, 1.75, 14.43], [-10.51, 1.65, 14.75], [-12.81, 1.2, 16.07], [-10.0, 1.1, 16.39], [-10.29, 5.1, 16.54], [-12.52, 3.88, 17.19], [-10.31, 2.21, 17.67], [-12.72, 4.93, 19.71], [-10.49, 0.96, 20.05], [-12.72, 2.12, 20.71], [-12.97, 3.8, 20.98], [-10.18, 3.96, 21.31], [-12.41, 4.2, 22.66], [-10.68, 4.58, 22.93], [-10.47, 0.59, 22.88], [-12.79, 1.63, 23.88], [-9.88, 3.55, 24.13], [-1.23, 0.95, 36.35], [-4.67, 1.88, 36.35], [-3.32, 5.69, 35.61], [-6.76, 2.83, 35.61], [-6.08, 0.06, 35.32], [-2.63, 2.76, 35.32], [-1.25, 4.66, 34.72], [-4.69, 3.86, 34.71], [-2.68, 1.0, 33.55], [-6.12, 1.83, 33.54], [-4.75, 5.66, 32.77], [-1.31, 2.87, 32.78], [-7.56, 5.69, 32.47], [-4.12, 2.83, 32.46], [-2.73, 4.69, 31.68], [-6.18, 3.83, 31.68], [-4.3, 1.02, 30.6], [-0.87, 1.81, 30.63], [-6.33, 5.67, 29.73], [-2.9, 2.85, 29.75], [-2.29, 0.03, 29.5], [-5.72, 2.8, 29.49], [-4.33, 4.65, 28.72], [-0.87, 3.9, 28.86], [-5.73, 0.93, 27.4], [-2.27, 1.78, 27.49], [-0.88, 5.63, 26.94], [-4.3, 2.83, 26.89], [-3.66, 5.59, 26.58], [-7.12, 2.79, 26.67], [-5.68, 4.45, 25.7], [-2.12, 3.87, 25.87], [-8.12, 0.95, 36.35], [-11.56, 1.88, 36.35], [-10.21, 5.69, 35.61], [-13.65, 2.83, 35.61], [-12.97, 0.06, 35.32], [-9.52, 2.76, 35.32], [-8.14, 4.66, 34.72], [-11.58, 3.86, 34.71], [-9.57, 1.0, 33.55], [-13.01, 1.83, 33.54], [-11.64, 5.66, 32.77], [-8.2, 2.87, 32.78], [-0.67, 5.69, 32.47], [-11.01, 2.83, 32.46], [-9.62, 4.69, 31.68], [-13.07, 3.83, 31.68], [-11.13, 1.02, 30.63], [-7.72, 1.8, 30.59], [-13.21, 5.67, 29.88], [-9.76, 2.86, 29.78], [-9.14, 0.02, 29.46], [-12.61, 2.78, 29.57], [-11.23, 4.65, 28.8], [-7.76, 3.87, 28.73], [-12.61, 0.96, 27.63], [-9.12, 1.8, 27.49], [-7.75, 5.55, 26.63], [-11.21, 2.89, 27.06], [-10.54, 0.02, 26.77], [-0.16, 2.86, 26.88], [-12.58, 4.67, 25.88], [-9.39, 3.88, 25.79]], "largest_force_eV_per_A": 0.068}, "run_times": ["structure search with the learned potential PET-MAD and D3 (154 atoms): 516 s on 16 vCPUs (AMD EPYC).", "r²SCAN+rVV10 potentials and edges of a bulk crystal in our DFT code (20 atoms): 19 s on 16 vCPUs (AMD EPYC).", "HSE06 band edges of a bulk crystal in our DFT code (20 atoms): 12 s on 60 vCPUs (AMD EPYC).", "r²SCAN+rVV10 relaxation of a slab in our DFT code, 3 runs (64 to 154 atoms): 83 to 500 s each on 16 vCPUs (AMD EPYC, Intel Xeon).", "r²SCAN+rVV10 single point of a slab in our DFT code, 3 runs (64 to 154 atoms): 30 to 380 s each on 16 vCPUs (AMD EPYC)."]}